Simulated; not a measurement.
{"series": "On bare CaO(100), M(CH₃)₃ converts the oxide: one Ca atom leaves with CH₃ ligands, and the rest of the reagent stays", "what_changes": "the central atom M", "about": "These values are gathered from the members' own records, and the series may have further members that aren't given here. A pair of members is compared in the methods that have both. The methods disagree on it if two put it in opposite orders, each by more than any stated margin, and it's otherwise too close to tell if one is within that margin. Signs are counted likewise. A percentage is null where the mean size is within the margin. Agreement between methods doesn't show that they're right.", "quantities": [{"quantity": "the energy of the conversion, in eV", "methods_and_checks": ["A model of a step in thermal atomic layer etching. Materials and reagents are varied systematically, so this pair needn't be a known or workable etch. Each value is the energy of its equation's right side less the left, so a large positive one is a very unfavourable step. What isn't in square brackets is a gas. Each gas is the one written molecule, though some would condense or form dimers, as those of Al and Ga do strongly. A conversion counts from the free reagent and the bare surface, so it includes the binding of all that stays. The merely adsorbed reagent may lie far lower, so a negative value doesn't show that the oxide is etched. Plane-wave PAW DFT, with no zero-point terms. Learned potentials proposed the structures, r²SCAN+rVV10 converged them, and any other method is a single point on those. RPBE has no dispersion term, so can put a state that dispersion binds, as it does a large adsorbed molecule, far too high. This sort of step hasn't been checked against measurements on surfaces. With two or more ligands on the atom, one search alone can miss a far lower form. "], "members": [{"member": "Al", "note": "[surface] + Al(CH₃)₃ → [converted surface, 1 CH₃] + Ca(CH₃)₂.", "r²SCAN+rVV10": 2.73, "HSE06-D3(BJ)": 2.69, "rev-vdW-DF2": 2.71, "RPBE": 2.69, "ωB97M-V": 2.7}, {"member": "B", "note": "[surface] + B(CH₃)₃ → [converted surface, 1 CH₃] + Ca(CH₃)₂.", "r²SCAN+rVV10": 4.68, "HSE06-D3(BJ)": 4.67, "rev-vdW-DF2": 4.43, "RPBE": 4.0, "ωB97M-V": 4.67}, {"member": "Ga", "note": "[surface] + Ga(CH₃)₃ → [converted surface, 1 CH₃] + Ca(CH₃)₂.", "r²SCAN+rVV10": 4.22, "HSE06-D3(BJ)": 4.24, "rev-vdW-DF2": 4.19, "RPBE": 4.22, "ωB97M-V": 4.26}], "agreement": {"margin": 0.03, "all methods but RPBE": {"on_each_member's_sign": {"agree": 3, "disagree": 0}, "on_each_pair's_order": {"agree": 3, "disagree": 0}}, "all methods": {"on_each_member's_sign": {"agree": 3, "disagree": 0}, "on_each_pair's_order": {"agree": 2, "disagree": 1}}, "HSE06-D3(BJ) against r²SCAN+rVV10": {"on_each_member's_sign": {"agree": 3, "disagree": 0}, "on_each_pair's_order": {"agree": 3, "disagree": 0}, "mean_difference": -0.01, "mean_absolute_difference_as_percent_of_the_mean_size": 0.6, "mean_absolute_difference_in_changes_between_members_as_percent_of_their_mean_size": 3.1}, "rev-vdW-DF2 against r²SCAN+rVV10": {"on_each_member's_sign": {"agree": 3, "disagree": 0}, "on_each_pair's_order": {"agree": 3, "disagree": 0}, "mean_difference": -0.1, "mean_absolute_difference_as_percent_of_the_mean_size": 2.6, "mean_absolute_difference_in_changes_between_members_as_percent_of_their_mean_size": 11.8}, "ωB97M-V against r²SCAN+rVV10": {"on_each_member's_sign": {"agree": 3, "disagree": 0}, "on_each_pair's_order": {"agree": 3, "disagree": 0}, "mean_difference": 0.0, "mean_absolute_difference_as_percent_of_the_mean_size": 0.7, "mean_absolute_difference_in_changes_between_members_as_percent_of_their_mean_size": 3.6}, "RPBE against r²SCAN+rVV10": {"on_each_member's_sign": {"agree": 3, "disagree": 0}, "on_each_pair's_order": {"agree": 2, "disagree": 1}, "mean_difference": -0.24, "mean_absolute_difference_as_percent_of_the_mean_size": 6.2, "mean_absolute_difference_in_changes_between_members_as_percent_of_their_mean_size": 34.9}}}]}